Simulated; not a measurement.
{"series": "Competing phases: perovskite BaTiO₃ with 2 Na for Ba and 2 M for Ti in 8 formula units, with its cations in a quasi-random order, stress-free", "what_changes": "M", "about": "These values are gathered from the members' own records, and the series may have further members that aren't given here. A pair of members is compared in the methods that have both. The methods disagree on it if two put it in opposite orders, each by more than any stated margin, and it's otherwise too close to tell if one is within that margin. Signs are counted likewise. A percentage is null where the mean size is within the margin. Agreement between methods doesn't show that they're right.", "quantities": [{"quantity": "its energy over the compounds into which it could split, in meV per formula unit", "methods_and_checks": ["DFT in VASP at 0 K, in small ordered cells, from structures that the learned potential PET-MAD proposed. Each functional has its own relaxations, but for HSE06, which is on the r²SCAN+rVV10 structures. For such cells it has no check against measurements. A doped cell is one arrangement in one shape of cell, either of which can decide the sign of a change."], "members": [{"member": "Nb", "note": "As the cell repeats, its added Na and Nb atoms form endless rows of sites under 4 Å apart.", "r²SCAN+rVV10": 87.2, "PBEsol": 55.7, "LDA": 72.9, "HSE06": 60.7}, {"member": "Ta", "note": "As the cell repeats, its added Na and Ta atoms form endless rows of sites under 4 Å apart.", "r²SCAN+rVV10": 100.1, "PBEsol": 66.8, "LDA": 87.6, "HSE06": 67.7}], "agreement": {"margin": 1.5, "all methods": {"on_each_member's_sign": {"agree": 2, "disagree": 0}, "on_each_pair's_order": {"agree": 1, "disagree": 0}}, "PBEsol against r²SCAN+rVV10": {"on_each_member's_sign": {"agree": 2, "disagree": 0}, "on_each_pair's_order": {"agree": 1, "disagree": 0}, "mean_difference": -32.4, "mean_absolute_difference_as_percent_of_the_mean_size": 34.6, "mean_absolute_difference_in_changes_between_members_as_percent_of_their_mean_size": 14.0}, "LDA against r²SCAN+rVV10": {"on_each_member's_sign": {"agree": 2, "disagree": 0}, "on_each_pair's_order": {"agree": 1, "disagree": 0}, "mean_difference": -13.4, "mean_absolute_difference_as_percent_of_the_mean_size": 14.3, "mean_absolute_difference_in_changes_between_members_as_percent_of_their_mean_size": 14.0}, "HSE06 against r²SCAN+rVV10": {"on_each_member's_sign": {"agree": 2, "disagree": 0}, "on_each_pair's_order": {"agree": 1, "disagree": 0}, "mean_difference": -29.4, "mean_absolute_difference_as_percent_of_the_mean_size": 31.4, "mean_absolute_difference_in_changes_between_members_as_percent_of_their_mean_size": 45.7}}}]}